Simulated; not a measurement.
{"material": "amorphous Si₈₅Al₁₅ oxide", "family": "silicate, aluminate and oxynitride glasses", "design": {"Al": 15, "Mg": 0, "Sr": 0, "La": 0, "Y": 0, "Sc": 0, "Ta": 0, "Ti": 0, "nitrogen": 0}, "nominal_atomic_percent": {"Si": 29.06, "Al": 5.13, "O": 65.81}, "method": "One small cell of this glass, which a learned potential quenched from the melt. r²SCAN in the DFT code relaxed the atoms without spin, in a cell whose volume the potential had set, and HSE06 was run on the result. A gap lies between a cell's highest filled and lowest empty levels at Γ, so tail and defect states count. The formation energy is from the elements' crystals and O₂ and N₂ molecules, with no correction. The quench is many orders of magnitude faster than any real melt's, and the glass has no hydrogen or pores, so a deposited film may be denser or lighter. This composition may crystallise or unmix when it is really melted.", "check_against_measurements": "None of these values has been checked against measurements.", "atoms_in_the_cell": {"Al": 4, "O": 52, "Si": 23}, "shows_crystalline_order": false, "formation_energy_ev_per_atom": -2.888, "r2scan_gap_ev": 4.878, "hse06_gap_ev": 5.991, "relaxation": {"converged": true, "steps": 6, "energy_change_ev": -0.098, "largest_force_left_ev_per_angstrom": 0.037}, "structure_from_the_learned_potential": {"cubic_cell_side_angstrom": 10.547, "positions_angstrom": {"Al": [[6.158, 9.782, 2.022], [2.823, 0.484, 2.483], [7.089, 8.582, 9.575], [9.711, 6.276, 3.186]], "O": [[6.347, 1.333, 7.783], [5.409, 3.48, 5.27], [2.062, 3.366, 5.902], [1.899, 9.067, 6.135], [2.419, 0.916, 5.726], [8.986, 2.977, 9.767], [7.779, 10.168, 1.947], [0.308, 7.356, 7.301], [8.535, 2.074, 1.663], [5.762, 7.841, 8.693], [6.473, 3.344, 2.989], [2.228, 5.377, 1.688], [5.956, 0.975, 4.21], [2.356, 4.435, 8.286], [5.492, 6.325, 4.961], [4.721, 3.225, 8.776], [8.842, 0.6, 4.0], [3.687, 8.584, 10.138], [0.05, 4.751, 6.817], [0.075, 2.097, 5.027], [9.543, 7.6, 2.153], [4.344, 5.089, 6.85], [0.766, 3.665, 0.197], [7.908, 2.694, 5.076], [4.389, 9.725, 5.543], [7.353, 4.327, 0.827], [1.819, 6.434, 5.718], [4.495, 0.661, 9.632], [7.782, 9.829, 8.596], [0.563, 2.662, 8.198], [6.717, 6.143, 2.712], [4.765, 4.717, 1.655], [4.219, 7.01, 2.716], [4.229, 5.859, 9.382], [5.998, 8.787, 3.647], [3.573, 4.866, 4.037], [9.76, 6.387, 4.88], [0.174, 8.944, 0.137], [8.384, 7.698, 10.314], [0.162, 6.294, 0.208], [6.562, 2.065, 10.345], [2.613, 9.785, 3.657], [0.202, 1.049, 10.102], [6.917, 9.867, 6.073], [8.819, 0.909, 6.693], [5.978, 9.294, 0.32], [4.512, 10.504, 1.736], [10.396, 0.22, 1.998], [2.313, 1.955, 3.381], [10.316, 4.889, 2.398], [2.196, 0.048, 0.913], [3.115, 7.606, 7.858]], "Si": [[5.823, 10.033, 4.939], [1.278, 3.781, 7.277], [0.028, 2.607, 9.725], [2.806, 9.997, 5.22], [4.64, 4.924, 5.289], [6.434, 2.592, 4.406], [0.208, 6.188, 6.116], [0.732, 5.036, 1.093], [4.245, 7.467, 9.025], [0.614, 10.431, 0.595], [1.883, 7.653, 6.854], [3.596, 5.474, 2.509], [9.792, 7.644, 0.535], [9.108, 1.587, 5.243], [1.709, 2.115, 4.895], [6.34, 4.651, 2.036], [5.624, 7.083, 3.538], [4.413, 9.945, 0.109], [7.49, 0.213, 7.35], [8.902, 0.647, 2.385], [3.96, 4.618, 8.353], [5.525, 1.84, 9.106], [7.873, 2.834, 0.382]]}}, "structure_relaxed_by_dft": {"cubic_cell_side_angstrom": 10.547, "positions_angstrom": {"Al": [[6.144, 9.772, 1.99], [2.801, 0.491, 2.463], [7.114, 8.534, 9.534], [9.752, 6.309, 3.204]], "O": [[6.373, 1.361, 7.758], [5.427, 3.499, 5.326], [2.06, 3.318, 5.924], [1.906, 8.975, 6.028], [2.359, 0.861, 5.734], [8.983, 3.034, 9.782], [7.754, 10.185, 1.946], [0.334, 7.315, 7.294], [8.521, 2.076, 1.656], [5.766, 7.827, 8.654], [6.484, 3.391, 3.033], [2.235, 5.386, 1.7], [5.935, 1.008, 4.245], [2.338, 4.439, 8.283], [5.495, 6.352, 4.989], [4.706, 3.223, 8.763], [8.799, 0.621, 4.012], [3.681, 8.589, 10.093], [0.026, 4.706, 6.812], [0.062, 2.1, 5.033], [9.551, 7.609, 2.145], [4.324, 5.114, 6.86], [0.774, 3.667, 0.215], [7.913, 2.708, 5.116], [4.399, 9.748, 5.581], [7.367, 4.35, 0.854], [1.81, 6.363, 5.711], [4.559, 0.628, 9.579], [7.775, 9.84, 8.606], [0.561, 2.651, 8.222], [6.716, 6.169, 2.731], [4.782, 4.739, 1.641], [4.217, 7.012, 2.734], [4.221, 5.856, 9.383], [5.979, 8.806, 3.643], [3.622, 4.856, 4.032], [9.74, 6.384, 4.9], [0.146, 8.966, 0.138], [8.394, 7.657, 10.296], [0.184, 6.301, 0.21], [6.57, 2.099, 10.324], [2.697, 9.782, 3.626], [0.123, 1.064, 10.135], [6.931, 9.877, 6.077], [8.841, 0.905, 6.71], [5.999, 9.24, 0.306], [4.504, 10.497, 1.671], [10.377, 0.219, 2.028], [2.288, 1.946, 3.389], [10.338, 4.911, 2.418], [2.151, 0.094, 0.9], [3.132, 7.576, 7.811]], "Si": [[5.825, 10.066, 4.964], [1.262, 3.759, 7.281], [0.013, 2.622, 9.744], [2.819, 9.969, 5.199], [4.653, 4.938, 5.31], [6.446, 2.621, 4.449], [0.203, 6.146, 6.122], [0.728, 5.043, 1.097], [4.247, 7.459, 8.988], [0.573, 10.447, 0.612], [1.892, 7.6, 6.815], [3.606, 5.472, 2.509], [9.8, 7.641, 0.524], [9.104, 1.591, 5.263], [1.7, 2.082, 4.906], [6.347, 4.674, 2.05], [5.612, 7.094, 3.563], [4.461, 9.919, 0.055], [7.506, 0.218, 7.359], [8.879, 0.659, 2.399], [3.94, 4.618, 8.355], [5.546, 1.856, 9.079], [7.872, 2.86, 0.387]]}}, "run_times": ["a learned potential's quench at 7 K/ps in LAMMPS, 4 melts to a run, 4 runs (398 to 400 atoms): 3,252 to 4,182 s each on 4 vCPUs (AMD EPYC).", "a learned potential's quench of 6 small cells in LAMMPS (79 atoms): 290 s on 4 vCPUs (AMD EPYC).", "r²SCAN relaxation, 6 runs (79 atoms): 15 to 55 s each on 16 vCPUs (AMD EPYC, Intel Xeon).", "r²SCAN single point, 6 runs (79 atoms): 5 to 8 s each on 16 vCPUs (AMD EPYC).", "HSE06 single point, 6 runs (79 atoms): 11 to 18 s each on 16 vCPUs (AMD EPYC)."]}